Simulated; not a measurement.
{"formula": "CaScGe2", "space_group": "Amm2", "property": "magnetic ground state among collinear orders", "method": {"name": "r²SCAN", "program": "dft", "known_error": "On metals with no moment on V to Ni or in an f shell in our tests, it told rightly whether a magnet has a net moment or is an antiferromagnet in 4 of 7, gave moments to 7 of 18 that have no magnetic order, and made weak magnets' moments several times too large. Its competing phases and elements may have used any of our builds. Put on one zero, their energies agreed within 0.13 meV per atom in nine of ten, but about one magnetic run in fifty ended in another state."}, "structure": {"cell": {"a": 3.853, "b": 4.249, "c": 10.546}, "sites": [["Ca", "2a", 0, 0, 0], ["Sc", "2b", 0.5, 0, 0.2727], ["Ge", "2a", 0, 0, 0.7271], ["Ge", "2b", 0.5, 0, 0.5644]], "relaxed_in": "r²SCAN", "starting_structure": "a guess, made by putting other elements into a known structure and scaling its cell"}, "values": {"magnetic_order": "none", "kind_of_order_is_decided_in_this_method": true, "net_moment_μB_per_formula_unit": 0.0}, "ground_state": {"method": "r²SCAN", "program": "dft", "energy_above_hull_meV_per_atom": 104}, "notes_on_the_results": {"notes": ["No lower state came from starting with parallel or opposed spins."]}}